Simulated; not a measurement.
{"material": "amorphous Si₉₃Al₇ oxynitride with 6% N", "family": "silicate, aluminate and oxynitride glasses", "design": {"Al": 7, "Mg": 0, "Sr": 0, "La": 0, "Y": 0, "Sc": 0, "Ta": 0, "Ti": 0, "nitrogen": 6}, "nominal_atomic_percent": {"Si": 31.98, "Al": 2.41, "O": 61.67, "N": 3.94}, "method": "One small cell of this glass, which a learned potential quenched from the melt. r²SCAN in the DFT code relaxed the atoms without spin, in a cell whose volume the potential had set, and HSE06 was run on the result. A gap lies between a cell's highest filled and lowest empty levels at Γ, so tail and defect states count. The formation energy is from the elements' crystals and O₂ and N₂ molecules, with no correction. The quench is many orders of magnitude faster than any real melt's, and the glass has no hydrogen or pores, so a deposited film may be denser or lighter. This composition may crystallise, unmix or lose nitrogen when it is really melted.", "check_against_measurements": "None of these values has been checked against measurements.", "atoms_in_the_cell": {"Al": 3, "N": 3, "O": 50, "Si": 25}, "shows_crystalline_order": false, "formation_energy_ev_per_atom": -2.784, "r2scan_gap_ev": 4.685, "hse06_gap_ev": 5.648, "relaxation": {"converged": true, "steps": 6, "energy_change_ev": -0.094, "largest_force_left_ev_per_angstrom": 0.04}, "structure_from_the_learned_potential": {"cubic_cell_side_angstrom": 10.54, "positions_angstrom": {"Al": [[6.674, 1.295, 7.981], [9.958, 5.036, 1.79], [8.037, 6.655, 4.051]], "N": [[0.604, 1.125, 0.309], [6.35, 0.221, 1.362], [8.132, 6.651, 5.933]], "O": [[7.314, 0.271, 9.238], [6.986, 8.41, 10.525], [6.565, 1.066, 6.03], [2.231, 7.167, 0.596], [0.657, 7.789, 9.236], [4.384, 5.202, 4.352], [4.697, 6.844, 10.056], [2.233, 9.158, 5.125], [3.256, 2.169, 0.556], [9.664, 2.592, 9.135], [9.996, 9.644, 4.955], [0.2, 8.881, 0.941], [3.669, 9.496, 7.328], [2.859, 0.074, 9.61], [5.605, 1.564, 3.799], [7.692, 2.392, 2.544], [2.253, 2.715, 7.06], [4.305, 6.592, 2.091], [10.058, 5.116, 5.091], [3.583, 5.061, 6.86], [4.765, 2.88, 6.176], [2.089, 10.462, 1.755], [4.036, 7.398, 5.802], [3.42, 4.796, 0.474], [0.164, 6.841, 6.899], [7.511, 10.386, 3.905], [6.376, 6.788, 3.664], [9.782, 0.015, 2.556], [4.914, 9.745, 4.99], [6.404, 7.41, 8.084], [5.982, 4.48, 2.452], [1.361, 3.354, 4.725], [9.867, 3.51, 1.014], [9.242, 4.769, 7.633], [5.117, 9.384, 9.527], [3.926, 3.461, 8.832], [8.467, 5.068, 2.974], [10.111, 2.55, 6.582], [1.987, 5.953, 4.976], [4.96, 1.078, 8.215], [1.245, 0.897, 5.526], [7.149, 9.146, 6.241], [0.796, 5.098, 2.807], [7.59, 2.698, 7.638], [10.162, 6.355, 0.7], [0.617, 9.436, 7.216], [8.792, 8.049, 3.315], [1.423, 3.499, 9.865], [6.991, 3.554, 4.737], [8.861, 8.296, 8.006]], "Si": [[3.5, 5.917, 5.498], [0.954, 4.884, 4.359], [9.079, 9.572, 3.641], [9.521, 5.823, 6.435], [3.699, 8.959, 5.79], [0.657, 7.483, 0.269], [1.069, 2.406, 6.001], [10.472, 8.121, 7.864], [5.825, 7.835, 9.522], [2.325, 0.849, 0.402], [6.443, 10.143, 5.239], [3.661, 3.494, 7.232], [4.089, 10.353, 8.617], [3.613, 6.37, 0.664], [7.324, 3.868, 3.136], [6.658, 10.048, 10.485], [9.118, 3.148, 7.743], [6.727, 1.071, 2.666], [5.928, 2.407, 5.189], [0.078, 2.697, 10.412], [0.89, 9.893, 5.69], [0.433, 10.378, 1.445], [7.626, 7.81, 7.05], [5.256, 5.805, 3.123], [3.013, 3.503, 10.176]]}}, "structure_relaxed_by_dft": {"cubic_cell_side_angstrom": 10.54, "positions_angstrom": {"Al": [[6.707, 1.289, 8.013], [9.952, 5.025, 1.778], [8.025, 6.663, 4.056]], "N": [[0.626, 1.147, 0.346], [6.387, 0.216, 1.344], [8.136, 6.651, 5.93]], "O": [[7.37, 0.25, 9.235], [7.001, 8.39, 10.506], [6.569, 1.053, 6.042], [2.213, 7.167, 0.599], [0.629, 7.805, 9.253], [4.389, 5.217, 4.345], [4.683, 6.869, 10.048], [2.223, 9.149, 5.167], [3.281, 2.171, 0.544], [9.648, 2.574, 9.131], [10.013, 9.612, 4.976], [0.172, 8.875, 0.972], [3.687, 9.5, 7.335], [2.86, 0.086, 9.603], [5.62, 1.535, 3.808], [7.678, 2.401, 2.533], [2.23, 2.713, 7.067], [4.302, 6.59, 2.081], [10.065, 5.123, 5.097], [3.552, 5.048, 6.835], [4.745, 2.866, 6.164], [2.122, 10.421, 1.717], [4.049, 7.395, 5.808], [3.417, 4.799, 0.452], [0.155, 6.855, 6.912], [7.525, 10.386, 3.894], [6.367, 6.807, 3.66], [9.832, 0.016, 2.59], [4.908, 9.723, 4.984], [6.37, 7.438, 8.06], [5.979, 4.485, 2.453], [1.364, 3.366, 4.727], [9.842, 3.504, 1.005], [9.247, 4.772, 7.634], [5.149, 9.415, 9.544], [3.918, 3.465, 8.815], [8.46, 5.061, 2.99], [10.098, 2.563, 6.569], [1.983, 5.972, 4.949], [4.996, 1.075, 8.237], [1.244, 0.897, 5.532], [7.139, 9.128, 6.206], [0.788, 5.088, 2.799], [7.586, 2.71, 7.637], [10.146, 6.347, 0.696], [0.607, 9.456, 7.254], [8.797, 8.049, 3.319], [1.419, 3.494, 9.873], [6.964, 3.555, 4.736], [8.839, 8.292, 7.998]], "Si": [[3.49, 5.919, 5.483], [0.949, 4.89, 4.346], [9.11, 9.558, 3.646], [9.529, 5.828, 6.44], [3.699, 8.956, 5.803], [0.638, 7.483, 0.288], [1.058, 2.414, 5.991], [10.455, 8.127, 7.881], [5.822, 7.846, 9.519], [2.342, 0.859, 0.407], [6.443, 10.146, 5.221], [3.636, 3.489, 7.223], [4.104, 10.364, 8.628], [3.604, 6.377, 0.651], [7.314, 3.869, 3.137], [6.682, 10.024, 10.47], [9.125, 3.159, 7.743], [6.735, 1.069, 2.651], [5.926, 2.394, 5.198], [0.07, 2.698, 10.408], [0.884, 9.897, 5.728], [0.46, 10.374, 1.45], [7.613, 7.808, 7.041], [5.259, 5.813, 3.114], [3.008, 3.499, 10.166]]}}, "run_times": ["a learned potential's quench at 7 K/ps in LAMMPS, 4 melts to a run, 4 runs (399 to 401 atoms): 2,373 to 4,069 s each on 4 vCPUs (AMD EPYC).", "a learned potential's quench of 6 small cells in LAMMPS (79 atoms): 248 s on 4 vCPUs (AMD EPYC).", "r²SCAN relaxation, 6 runs (79 to 81 atoms): 26 to 61 s each on 16 vCPUs (Intel Xeon).", "r²SCAN single point, 6 runs (79 to 81 atoms): 6 to 21 s each on 16 vCPUs (Intel Xeon).", "HSE06 single point, 6 runs (79 to 81 atoms): 19 to 31 s each on 16 vCPUs (AMD EPYC, Intel Xeon)."]}